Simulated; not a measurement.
{"formula": "RaAg2SiS4", "space_group": "I222", "property": "Bader charges", "method": {"name": "r²SCAN, with Bader's analysis of the density", "program": "our DFT code", "known_error": "In our tests on over 100 crystals, our DFT code's and VASP's mean charges of an element differed by 0.01 e in the median, and by about 0.3 e at most, in perchlorates, where our DFT code's match a calculation with all the electrons."}, "notes": ["A Bader charge is not an oxidation state: in a salt it's usually smaller, and in an alloy it also counts how the atoms share the space.", "Our own script averages the atoms' charges, and gives any maximum of the density on a bond between two like atoms of a non-metal or metalloid to those atoms.", "The values leave out spin–orbit coupling.", "The remaining notes are on the crystal's structure and ground state.", "Nearly all the compounds of Ra from which the hull is built are copies of like elements' compounds, so a missing competing phase is likelier than usual.", "r²SCAN puts Cu's and Ag's filled d levels too high, so such a compound's gap is typically 0.6 to 1.1 eV too narrow, and can close."], "caution": "The crystal's structure or ground state is in some doubt; see the notes after the results.", "structure": {"cell": {"a": 6.641, "b": 7.085, "c": 8.211}, "sites": [["Ag", "4i", 0, 0, 0.3075], ["Ra", "2b", 0.5, 0, 0], ["Si", "2d", 0, 0.5, 0], ["S", "8k", 0.1831, 0.3221, 0.149]], "relaxed_in": "r²SCAN", "starting_structure": "a guess, made by putting other elements into another crystal's structure, with its cell estimated from like compounds, by learned potentials and a fit to DFT's volumes"}, "values": {"mean_charges_e": {"Ag": 0.38, "Ra": 1.57, "Si": 2.68, "S": -1.26}, "mean_basin_volumes_Å3": {"Ag": 22.0, "Ra": 30.0, "Si": 5.8, "S": 28.4}}, "ground_state": {"method": "r²SCAN", "program": "our DFT code", "energy_above_hull_meV_per_atom": 0, "magnetic_order": "none"}, "notes_on_the_results": {"notes": ["The remaining notes are on the crystal's structure and ground state.", "The crystal's relaxation moved far from the starting structure."]}, "run_times": {"this_property": ["Our DFT code, r²SCAN single point with Bader charges (8 atoms, 192 k-points): 47 s on 4 vCPUs (Intel Xeon)."]}}